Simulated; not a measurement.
{"series": "Light impurities in Ti₂AlN, at N vacancies", "what_changes": "the guest", "about": "These values are gathered from the members' own records, and the series may have further members that aren't given here. A pair of members is compared in the methods that have both. The methods disagree on it if two put it in opposite orders, each by more than any stated margin, and it's otherwise too close to tell if one is within that margin. Signs are counted likewise. A percentage is null where the mean size is within the margin. Agreement between methods doesn't show that they're right.", "quantities": [{"quantity": "the static solution energy from the guest's element, with the removed atom going to its own pure element, in eV", "methods_and_checks": ["Calculated in VASP, in an ideal crystal, at r²SCAN's structures, which began from learned potentials' searches. The other methods are single points. We found no sound measurement for this sort of guest and host, so these values are unchecked."], "members": [{"member": "H", "note": "The guest's element is taken as H₂ gas.", "r²SCAN": 4.08, "r²SCAN+rVV10": 4.21, "PBEsol": 3.96, "RPBE": 3.42}, {"member": "B", "note": "The guest's element is taken as α-rhombohedral B.", "r²SCAN": 2.97, "r²SCAN+rVV10": 3.13, "PBEsol": 3.14, "RPBE": 2.28}, {"member": "C", "note": "The guest's element is taken as diamond, which is not its standard state. In the lowest interstitial at least one of the host's atoms has left its own site, which may take a high barrier. The values assume that such an atom stays near, though it may go off altogether and leave the guest with a vacancy. By the quicker settings, the guest in the undisturbed crystal lies about 0.6 eV higher, and would have a higher solution energy, a stronger binding to vacancies and perhaps a lower barrier, by up to that much. Its own record lists a doubt.", "r²SCAN": 1.73, "r²SCAN+rVV10": 1.88, "PBEsol": 1.96, "RPBE": 1.18}, {"member": "O", "note": "The guest's element is taken as O₂ gas.", "r²SCAN": -1.25, "r²SCAN+rVV10": -1.24, "PBEsol": -1.1, "RPBE": -1.16}, {"member": "F", "note": "The guest's element is taken as F₂ gas.", "r²SCAN": 1.19, "r²SCAN+rVV10": 1.25, "PBEsol": 1.61, "RPBE": 1.21}, {"member": "Cl", "note": "The guest's element is taken as Cl₂ gas.", "r²SCAN": 4.47, "r²SCAN+rVV10": 4.43, "PBEsol": 4.33, "RPBE": 4.31}], "agreement": {"margin": 0.03, "all methods": {"on_each_member's_sign": {"agree": 6, "disagree": 0}, "on_each_pair's_order": {"agree": 14, "disagree": 0, "too_close_to_tell": 1}}, "r²SCAN+rVV10 against r²SCAN": {"on_each_member's_sign": {"agree": 6, "disagree": 0}, "on_each_pair's_order": {"agree": 15, "disagree": 0}, "mean_difference": 0.0783, "mean_absolute_difference_as_percent_of_the_mean_size": 3.5, "mean_absolute_difference_in_changes_between_members_as_percent_of_their_mean_size": 3.9}, "PBEsol against r²SCAN": {"on_each_member's_sign": {"agree": 6, "disagree": 0}, "on_each_pair's_order": {"agree": 15, "disagree": 0}, "mean_difference": 0.118, "mean_absolute_difference_as_percent_of_the_mean_size": 7.8, "mean_absolute_difference_in_changes_between_members_as_percent_of_their_mean_size": 10.0}, "RPBE against r²SCAN": {"on_each_member's_sign": {"agree": 6, "disagree": 0}, "on_each_pair's_order": {"agree": 14, "disagree": 0, "too_close_to_tell": 1}, "mean_difference": -0.325, "mean_absolute_difference_as_percent_of_the_mean_size": 13.8, "mean_absolute_difference_in_changes_between_members_as_percent_of_their_mean_size": 16.4}}}, {"quantity": "the static binding energy of an interstitial guest to the vacancy, positive where they attract, in eV", "methods_and_checks": ["Calculated in VASP, in an ideal crystal, at r²SCAN's structures, which began from learned potentials' searches. The other methods are single points. We found no sound measurement for this sort of guest and host, so these values are unchecked."], "members": [{"member": "H", "r²SCAN": 0.94, "r²SCAN+rVV10": 0.95, "PBEsol": 1.01, "RPBE": 0.93}, {"member": "B", "r²SCAN": 2.83, "r²SCAN+rVV10": 2.81, "PBEsol": 2.93, "RPBE": 2.84}, {"member": "C", "note": "In the lowest interstitial at least one of the host's atoms has left its own site, which may take a high barrier. The values assume that such an atom stays near, though it may go off altogether and leave the guest with a vacancy. By the quicker settings, the guest in the undisturbed crystal lies about 0.6 eV higher, and would have a higher solution energy, a stronger binding to vacancies and perhaps a lower barrier, by up to that much. Its own record lists a doubt.", "r²SCAN": 3.62, "r²SCAN+rVV10": 3.67, "PBEsol": 3.74, "RPBE": 3.38}, {"member": "O", "r²SCAN": 2.46, "r²SCAN+rVV10": 2.51, "PBEsol": 2.55, "RPBE": 2.24}, {"member": "F", "r²SCAN": 1.13, "r²SCAN+rVV10": 1.15, "PBEsol": 1.03, "RPBE": 0.87}, {"member": "Cl", "r²SCAN": 2.46, "r²SCAN+rVV10": 2.51, "PBEsol": 2.54, "RPBE": 2.14}], "agreement": {"margin": 0.03, "all methods": {"on_each_member's_sign": {"agree": 6, "disagree": 0}, "on_each_pair's_order": {"agree": 13, "disagree": 1, "too_close_to_tell": 1}}, "r²SCAN+rVV10 against r²SCAN": {"on_each_member's_sign": {"agree": 6, "disagree": 0}, "on_each_pair's_order": {"agree": 14, "disagree": 0, "too_close_to_tell": 1}, "mean_difference": 0.0267, "mean_absolute_difference_as_percent_of_the_mean_size": 1.5, "mean_absolute_difference_in_changes_between_members_as_percent_of_their_mean_size": 2.7}, "PBEsol against r²SCAN": {"on_each_member's_sign": {"agree": 6, "disagree": 0}, "on_each_pair's_order": {"agree": 13, "disagree": 0, "too_close_to_tell": 2}, "mean_difference": 0.06, "mean_absolute_difference_as_percent_of_the_mean_size": 4.2, "mean_absolute_difference_in_changes_between_members_as_percent_of_their_mean_size": 6.5}, "RPBE against r²SCAN": {"on_each_member's_sign": {"agree": 6, "disagree": 0}, "on_each_pair's_order": {"agree": 13, "disagree": 1, "too_close_to_tell": 1}, "mean_difference": -0.173, "mean_absolute_difference_as_percent_of_the_mean_size": 7.9, "mean_absolute_difference_in_changes_between_members_as_percent_of_their_mean_size": 13.1}}}]}